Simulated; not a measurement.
{"material": "Pnma YCuS₂(101) on P6₃mc CdSe(11-20)", "family": "junctions of semiconductors and insulators", "design": {"substrate": "CdSe", "film": "YCuS2", "fit": 1}, "method": "One abrupt interface between two stoichiometric slabs in vacuum, at 0 K, with the film strained to the substrate. Indices are on the axes of each space group's standard setting. Each crystal was relaxed beforehand in r²SCAN+rVV10 in VASP. The learned potential PET-MAD ranked its faces and endings, and with D3 chose the arrangement, and but for magnetic metals and some other magnets set the film's thinning and inner displacements and each slab's far face, which DFT holds as they are. r²SCAN+rVV10 in our DFT code (PAW, 480 eV, dipole correction) relaxed up to 6 Å on each side of the interface, and the same atoms of each slab alone, for up to three pairs of endings. The values are those of the pair with the highest work of separation less the cost of its two cuts, which is the potential's less what the bare slabs gain in DFT. Band edges are those of the unstrained bulk crystals in HSE06, plus any spin–orbit shift from r²SCAN in VASP, lined up by the atoms' potentials in each slab's middle, and followed to the interface along any field there.", "check_against_measurements": {"summary": "The valence offsets were compared with published measurements on 103 pairs, whatever face was measured, and the conduction offsets on 40, many of them derived from measured gaps. They were 0.91 and 0.93 eV off (root mean square). Half of the valence offsets were within 0.38 eV, but 19 missed by over 1 eV, and the worst by 3.9 eV. Sorted afterwards, those with a face that is said to be made neutral by a partly filled plane, or with a warning of a field, did no better than predicting no change, and those with a gap of over 6 eV were about 1.2 eV off. The work and the dipole are unchecked. About a fifth of the library was added after this comparison: most of its magnets, ordered alloys and semimetals, every crystal of over 24 atoms, and those with Pr, Nd or a noble gas.", "properties": {"valence offset": {"bar": "missed, with a mean error in a change of 0.92 eV, against a bar of 0.35 and 1.76 for predicting no change", "least_change_taken_as_resolved": "0.95 eV"}, "conduction offset": {"bar": "missed, with a mean error in a change of 0.70 eV, against a bar of 0.35 and 1.42 for predicting no change", "least_change_taken_as_resolved": "0.95 eV"}}}, "warnings": ["Nothing tests how far the two crystals would react in time, or whether this interface could be grown. Other faces, endings or oxygen contents can give very different values."], "caution": "Some of these results are doubtful; see the notes after them.", "substrate": {"formula": "CdSe", "space_group": "P6_3mc", "lattice_lengths_A": [4.328, 4.328, 7.049], "face": "(11-20)", "cells_in_the_ending": 1, "outer_planes_before_relaxing": "Cd₂Se₂, Cd₂Se₂ at 2.2 Å", "on_the_relaxed_bare_face": "each element's outermost atom lies at a depth of 0.0 Å for Se and 0.7 Å for Cd", "hse06_gap_eV": 1.46, "r2scan_rvv10_gap_without_spin_orbit_coupling_eV": 1.08, "spin_orbit_coupling_included": true, "bare_ionisation_energy_eV": 6.15, "bare_electron_affinity_eV": 4.69}, "film": {"formula": "YCuS2", "space_group": "Pnma", "lattice_lengths_A": [13.398, 3.93, 6.229], "face": "(101)", "cells_in_the_ending": 1, "outer_planes_before_relaxing": "CuS, CuS at 0.8 Å, S at 1.3 Å, Y₂ at 1.7 Å", "on_the_relaxed_bare_face": "each element's outermost atom lies at a depth of 0.0 Å for S, 0.8 Å for Cu and 1.8 Å for Y", "note": "The lattice lengths are the unstrained crystal's, and the bare levels the strained film's.", "hse06_gap_eV": 2.65, "r2scan_rvv10_gap_without_spin_orbit_coupling_eV": 1.89, "spin_orbit_coupling_included": true, "bare_ionisation_energy_eV": 6.2, "bare_electron_affinity_eV": 3.55}, "fit": "2 cells of YCuS₂(101) on 2 of CdSe(11-20), with [010] along [1-100], in 105.7 Å² and 216 atoms; the film is strained by −4.6% and −4.6% in the plane and +4.0% along its normal", "values": {"valence_offset_eV": -0.01, "conduction_offset_eV": 1.19, "work_of_separation_J_per_m2": 0.44, "shortest_distance_across_A": 2.43, "interface_dipole_eV": 0.05, "alignment": "between types I and II, as the two valence edges are nearly level"}, "standard_errors": {}, "definitions": {"valence_offset_eV": "The film's valence edge less the substrate's.", "conduction_offset_eV": "The film's conduction edge less the substrate's.", "work_of_separation_J_per_m2": "The energy to part the interface into two relaxed slabs, with the film still strained.", "shortest_distance_across_A": "The shortest distance between an atom of the substrate and one of the film.", "interface_dipole_eV": "How far joining raises the film's levels against the substrate's, from where a common vacuum level puts them."}, "search": ["the learned potential PET-MAD, with D3's dispersion, relaxed 32 placings, and has a work of separation of 0.50 J/m² for this one", "CdSe ends, before relaxing and in one cell of its face, in Cd₂Se₂, Cd₂Se₂ at 2.2 Å", "YCuS₂ ends, before relaxing and in one cell of its face, in CuS, CuS at 0.8 Å, S at 1.3 Å, Y₂ at 1.7 Å"], "other_endings": [], "bonding": "shortest distance across 2.43 Å (Cu–Se, the film's atom first); contacts within 1.17 times their covalent radii and 0.7 Å of both atoms' shortest: Cu–Se 2.8 per nm² at 2.43–2.46 Å, S–Cd 2.8 per nm² at 2.60–2.88 Å, Cu–Cd 2.8 per nm² at 2.90–2.98 Å, Y–Se 0.9 per nm² at 3.14 Å", "structure": {"cell_A": [[0.0, 7.497, 0.0], [-14.097, 0.0, 0.0], [0.0, 0.0, 60.48]], "symbols": "Cd Cd Se Se Cd Cd Se Se Cd Cd Se Se Cd Cd Se Se Cd Cd Se Se Cd Cd Se Se Cd Cd Se Se Cd Cd Se Se Cd Cd Se Se Cd Cd Se Se Cd Cd Se Se Cd Cd Se Se Cd Cd Se Se Cd Cd Se Se Cd Cd Se Se Cd Cd Se Se Cd Cd Se Se Cd Cd Se Se Cd Cd Se Se Cd Cd Se Se Cd Cd Se Se Cd Cd Se Se S Cu Cu S S Y Y S S Y Y S S Cu Cu S S Cu Cu S S Y Y S S Y Y S S Cu Cu S S Cu Cu S S Y Y S S Y Y S S Cu Cu S S Cu Cu S S Y Y S S Y Y S S Cu Cu S S Cu Cu S S Y Y S S Y Y S S Cu Cu S S Cu Cu S S Y Y S S Y Y S S Cu Cu S S Cu Cu S S Y Y S S Y Y S S Cu Cu S S Cu Cu S S Y Y S S Y Y S S Cu Cu S", "substrate_atoms": 88, "positions_from_the_learned_potential_A": [[-0.38, 4.56, 7.68], [-3.91, 2.93, 7.69], [-2.79, 5.13, 6.99], [-6.31, 2.36, 6.99], [-0.02, 1.24, 9.23], [-3.55, 6.25, 9.23], [-2.7, 1.27, 9.33], [-6.23, 6.22, 9.32], [-0.03, 4.98, 11.51], [-3.56, 2.51, 11.51], [-2.69, 5.01, 11.44], [-6.21, 2.48, 11.44], [-0.0, 1.25, 13.63], [-3.53, 6.25, 13.63], [-2.65, 1.25, 13.63], [-6.18, 6.25, 13.63], [-0.0, 5.0, 15.79], [-3.53, 2.5, 15.79], [-2.65, 5.0, 15.79], [-6.18, 2.5, 15.79], [-0.0, 1.25, 17.95], [-3.53, 6.25, 17.95], [-2.65, 1.25, 17.95], [-6.18, 6.25, 17.95], [-0.0, 5.0, 20.12], [-3.53, 2.5, 20.12], [-2.65, 5.0, 20.12], [-6.18, 2.5, 20.12], [-0.0, 1.25, 22.28], [-3.53, 6.25, 22.28], [-2.65, 1.25, 22.28], [-6.18, 6.25, 22.28], [-13.93, 4.89, 24.45], [-3.74, 2.66, 24.19], [-2.52, 4.98, 24.32], [-6.34, 2.49, 24.56], [-0.27, 1.03, 26.65], [-3.43, 6.38, 26.31], [-2.85, 1.39, 26.26], [-6.07, 6.21, 26.47], [-0.08, 4.61, 28.57], [-3.11, 2.82, 28.48], [-2.6, 5.44, 28.57], [-5.72, 2.23, 29.11], [-7.43, 4.56, 7.68], [-10.96, 2.93, 7.69], [-9.83, 5.13, 6.99], [-13.36, 2.36, 6.99], [-7.07, 1.24, 9.23], [-10.6, 6.25, 9.23], [-9.75, 1.27, 9.33], [-13.27, 6.22, 9.32], [-7.08, 4.98, 11.51], [-10.6, 2.51, 11.51], [-9.74, 5.01, 11.44], [-13.26, 2.48, 11.44], [-7.05, 1.25, 13.63], [-10.57, 6.25, 13.63], [-9.7, 1.25, 13.63], [-13.23, 6.25, 13.63], [-7.05, 5.0, 15.79], [-10.57, 2.5, 15.79], [-9.7, 5.0, 15.79], [-13.23, 2.5, 15.79], [-7.05, 1.25, 17.95], [-10.57, 6.25, 17.95], [-9.7, 1.25, 17.95], [-13.23, 6.25, 17.95], [-7.05, 5.0, 20.12], [-10.57, 2.5, 20.12], [-9.7, 5.0, 20.12], [-13.23, 2.5, 20.12], [-7.05, 1.25, 22.28], [-10.57, 6.25, 22.28], [-9.7, 1.25, 22.28], [-13.23, 6.25, 22.28], [-7.18, 5.0, 24.36], [-10.55, 2.39, 24.51], [-9.8, 4.94, 24.44], [-13.21, 2.35, 24.58], [-6.93, 1.18, 26.86], [-10.52, 6.14, 26.71], [-9.6, 1.11, 26.68], [-13.16, 6.14, 26.68], [-6.71, 4.39, 28.16], [-10.58, 2.35, 28.78], [-9.25, 4.62, 28.47], [-0.57, 2.08, 29.08], [-2.5, 6.1, 53.49], [-4.57, 6.1, 52.74], [-12.29, 4.23, 52.37], [-11.08, 6.1, 52.45], [-5.39, 4.23, 51.79], [-9.57, 4.23, 51.19], [-2.57, 4.23, 51.72], [-14.08, 4.23, 51.09], [-8.06, 6.1, 50.27], [-5.43, 6.1, 49.79], [-12.76, 6.1, 49.85], [-2.74, 6.1, 49.49], [-10.98, 4.23, 48.92], [-9.58, 6.11, 48.61], [-3.44, 4.23, 48.26], [-5.7, 4.23, 47.96], [-13.74, 6.09, 47.42], [-1.9, 6.1, 47.24], [-10.0, 4.24, 46.76], [-8.67, 6.1, 46.47], [-2.62, 4.23, 46.0], [-6.93, 4.22, 45.62], [-14.03, 4.22, 45.59], [-11.48, 4.24, 45.05], [-5.5, 6.09, 44.52], [-2.96, 6.11, 43.98], [-10.05, 6.11, 43.95], [-0.26, 6.1, 43.57], [-8.31, 4.23, 43.1], [-6.98, 6.1, 42.81], [-0.99, 4.24, 42.33], [-3.24, 4.24, 42.15], [-11.24, 6.09, 41.55], [-13.49, 6.1, 41.37], [-7.5, 4.24, 40.89], [-6.17, 6.1, 40.6], [-0.12, 4.23, 40.13], [-4.42, 4.22, 39.75], [-11.52, 4.22, 39.72], [-8.98, 4.24, 39.18], [-2.99, 6.09, 38.65], [-0.45, 6.11, 38.1], [-7.55, 6.11, 38.08], [-11.86, 6.1, 37.7], [-5.81, 4.23, 37.23], [-4.47, 6.1, 36.94], [-12.58, 4.24, 36.46], [-0.74, 4.24, 36.28], [-8.77, 6.16, 35.74], [-11.02, 6.14, 35.48], [-4.92, 4.15, 35.06], [-3.52, 6.04, 34.81], [-11.71, 4.29, 34.21], [-1.77, 4.15, 33.82], [-8.97, 4.3, 33.9], [-6.4, 4.13, 33.35], [-0.47, 6.06, 32.47], [-11.94, 6.19, 32.16], [-4.83, 6.01, 32.53], [-9.16, 6.15, 31.97], [-3.28, 4.08, 31.53], [-2.14, 5.98, 30.89], [-9.88, 4.37, 30.78], [-12.16, 4.31, 30.35], [-2.5, 2.35, 53.49], [-4.57, 2.35, 52.74], [-12.29, 0.48, 52.37], [-11.08, 2.35, 52.45], [-5.39, 0.48, 51.79], [-9.57, 0.48, 51.19], [-2.57, 0.48, 51.72], [-14.08, 0.48, 51.09], [-8.06, 2.35, 50.27], [-5.43, 2.35, 49.79], [-12.76, 2.36, 49.85], [-2.74, 2.35, 49.49], [-10.98, 0.48, 48.92], [-9.58, 2.36, 48.61], [-3.44, 0.48, 48.26], [-5.7, 0.48, 47.96], [-13.74, 2.35, 47.42], [-1.9, 2.35, 47.24], [-10.0, 0.49, 46.76], [-8.67, 2.35, 46.47], [-2.62, 0.48, 46.0], [-6.93, 0.47, 45.62], [-14.03, 0.47, 45.59], [-11.48, 0.49, 45.05], [-5.5, 2.34, 44.52], [-2.96, 2.36, 43.98], [-10.05, 2.36, 43.95], [-0.26, 2.35, 43.57], [-8.31, 0.48, 43.1], [-6.98, 2.35, 42.81], [-0.99, 0.49, 42.33], [-3.24, 0.49, 42.15], [-11.24, 2.35, 41.55], [-13.49, 2.35, 41.37], [-7.5, 0.49, 40.89], [-6.17, 2.35, 40.6], [-0.12, 0.48, 40.13], [-4.42, 0.47, 39.75], [-11.52, 0.47, 39.72], [-8.98, 0.49, 39.18], [-2.99, 2.34, 38.65], [-0.45, 2.36, 38.1], [-7.55, 2.36, 38.08], [-11.86, 2.35, 37.7], [-5.81, 0.48, 37.23], [-4.47, 2.35, 36.94], [-12.58, 0.49, 36.46], [-0.74, 0.49, 36.28], [-8.78, 2.43, 35.75], [-11.03, 2.4, 35.47], [-4.91, 0.45, 35.06], [-3.56, 2.3, 34.71], [-11.7, 0.53, 34.23], [-1.82, 0.42, 33.81], [-8.96, 0.55, 33.94], [-6.41, 0.4, 33.36], [-0.36, 2.26, 32.73], [-11.92, 2.42, 32.15], [-5.11, 2.25, 32.04], [-9.13, 2.46, 31.89], [-3.31, 0.39, 31.4], [-1.96, 2.22, 31.09], [-9.81, 0.53, 31.01], [-11.85, 0.56, 30.17]], "relaxed_positions_A": [[-0.38, 4.56, 7.68], [-3.91, 2.93, 7.69], [-2.79, 5.13, 6.99], [-6.31, 2.36, 6.99], [-0.02, 1.24, 9.23], [-3.55, 6.25, 9.23], [-2.7, 1.27, 9.33], [-6.23, 6.22, 9.32], [-0.03, 4.98, 11.51], [-3.56, 2.51, 11.51], [-2.69, 5.01, 11.44], [-6.21, 2.48, 11.44], [-0.0, 1.25, 13.63], [-3.53, 6.25, 13.63], [-2.65, 1.25, 13.63], [-6.18, 6.25, 13.63], [-0.0, 5.0, 15.79], [-3.53, 2.5, 15.79], [-2.65, 5.0, 15.79], [-6.18, 2.5, 15.79], [-0.0, 1.25, 17.95], [-3.53, 6.25, 17.95], [-2.65, 1.25, 17.95], [-6.18, 6.25, 17.95], [-0.0, 5.0, 20.12], [-3.53, 2.5, 20.12], [-2.65, 5.0, 20.12], [-6.18, 2.5, 20.12], [-0.0, 1.25, 22.28], [-3.53, 6.25, 22.28], [-2.65, 1.25, 22.28], [-6.18, 6.25, 22.28], [-13.94, 4.89, 24.46], [-3.75, 2.67, 24.2], [-2.52, 4.97, 24.31], [-6.35, 2.49, 24.55], [-0.26, 1.05, 26.65], [-3.42, 6.38, 26.31], [-2.84, 1.39, 26.24], [-6.06, 6.22, 26.46], [-0.08, 4.62, 28.58], [-3.13, 2.8, 28.48], [-2.6, 5.44, 28.58], [-5.73, 2.24, 29.12], [-7.43, 4.56, 7.68], [-10.96, 2.93, 7.69], [-9.83, 5.13, 6.99], [-13.36, 2.36, 6.99], [-7.07, 1.24, 9.23], [-10.6, 6.25, 9.23], [-9.75, 1.27, 9.33], [-13.27, 6.22, 9.32], [-7.08, 4.98, 11.51], [-10.6, 2.51, 11.51], [-9.74, 5.01, 11.44], [-13.26, 2.48, 11.44], [-7.05, 1.25, 13.63], [-10.57, 6.25, 13.63], [-9.7, 1.25, 13.63], [-13.23, 6.25, 13.63], [-7.05, 5.0, 15.79], [-10.57, 2.5, 15.79], [-9.7, 5.0, 15.79], [-13.23, 2.5, 15.79], [-7.05, 1.25, 17.95], [-10.57, 6.25, 17.95], [-9.7, 1.25, 17.95], [-13.23, 6.25, 17.95], [-7.05, 5.0, 20.12], [-10.57, 2.5, 20.12], [-9.7, 5.0, 20.12], [-13.23, 2.5, 20.12], [-7.05, 1.25, 22.28], [-10.57, 6.25, 22.28], [-9.7, 1.25, 22.28], [-13.23, 6.25, 22.28], [-7.18, 5.0, 24.38], [-10.54, 2.4, 24.52], [-9.8, 4.95, 24.44], [-13.2, 2.34, 24.57], [-6.91, 1.2, 26.89], [-10.52, 6.15, 26.72], [-9.6, 1.13, 26.69], [-13.16, 6.15, 26.67], [-6.69, 4.4, 28.16], [-10.62, 2.37, 28.8], [-9.23, 4.64, 28.45], [-0.56, 2.08, 29.08], [-2.5, 6.09, 53.49], [-4.57, 6.09, 52.73], [-12.29, 4.22, 52.36], [-11.08, 6.09, 52.45], [-5.39, 4.22, 51.79], [-9.56, 4.22, 51.18], [-2.57, 4.22, 51.71], [-14.08, 4.22, 51.09], [-8.06, 6.09, 50.27], [-5.43, 6.09, 49.78], [-12.76, 6.09, 49.85], [-2.74, 6.09, 49.49], [-10.97, 4.22, 48.92], [-9.58, 6.1, 48.6], [-3.44, 4.21, 48.26], [-5.7, 4.22, 47.95], [-13.74, 6.08, 47.41], [-1.9, 6.09, 47.24], [-10.0, 4.23, 46.76], [-8.67, 6.09, 46.47], [-2.62, 4.22, 46.0], [-6.93, 4.21, 45.61], [-14.03, 4.21, 45.59], [-11.48, 4.23, 45.05], [-5.5, 6.08, 44.51], [-2.96, 6.1, 43.97], [-10.05, 6.1, 43.95], [-0.26, 6.09, 43.57], [-8.31, 4.21, 43.1], [-6.98, 6.09, 42.8], [-0.98, 4.23, 42.32], [-3.24, 4.23, 42.15], [-11.23, 6.08, 41.54], [-13.49, 6.09, 41.37], [-7.5, 4.23, 40.88], [-6.16, 6.09, 40.59], [-0.12, 4.22, 40.12], [-4.42, 4.21, 39.74], [-11.52, 4.21, 39.72], [-8.98, 4.23, 39.18], [-2.99, 6.08, 38.64], [-0.45, 6.1, 38.1], [-7.55, 6.1, 38.08], [-11.85, 6.09, 37.69], [-5.81, 4.21, 37.23], [-4.47, 6.09, 36.93], [-12.58, 4.23, 36.45], [-0.74, 4.23, 36.28], [-8.78, 6.15, 35.74], [-11.04, 6.13, 35.47], [-4.9, 4.16, 35.07], [-3.52, 6.03, 34.81], [-11.72, 4.28, 34.2], [-1.77, 4.15, 33.81], [-8.99, 4.29, 33.91], [-6.42, 4.15, 33.37], [-0.45, 6.04, 32.48], [-11.94, 6.18, 32.14], [-4.84, 6.01, 32.5], [-9.16, 6.15, 31.96], [-3.28, 4.09, 31.52], [-2.12, 5.99, 30.91], [-9.86, 4.34, 30.78], [-12.15, 4.29, 30.32], [-2.5, 2.34, 53.49], [-4.57, 2.34, 52.73], [-12.29, 0.47, 52.36], [-11.08, 2.34, 52.45], [-5.39, 0.47, 51.79], [-9.56, 0.47, 51.18], [-2.57, 0.47, 51.71], [-14.08, 0.47, 51.09], [-8.06, 2.34, 50.27], [-5.43, 2.34, 49.78], [-12.76, 2.35, 49.85], [-2.74, 2.34, 49.49], [-10.97, 0.47, 48.92], [-9.58, 2.35, 48.6], [-3.44, 0.47, 48.26], [-5.7, 0.47, 47.95], [-13.74, 2.34, 47.41], [-1.9, 2.34, 47.24], [-10.0, 0.48, 46.76], [-8.67, 2.34, 46.47], [-2.62, 0.47, 46.0], [-6.93, 0.46, 45.61], [-14.03, 0.46, 45.59], [-11.48, 0.48, 45.05], [-5.5, 2.33, 44.51], [-2.96, 2.35, 43.97], [-10.05, 2.35, 43.95], [-0.26, 2.34, 43.57], [-8.31, 0.47, 43.1], [-6.98, 2.34, 42.8], [-0.98, 0.48, 42.32], [-3.24, 0.48, 42.15], [-11.23, 2.34, 41.54], [-13.49, 2.34, 41.37], [-7.5, 0.48, 40.88], [-6.16, 2.34, 40.59], [-0.12, 0.47, 40.12], [-4.42, 0.46, 39.74], [-11.52, 0.46, 39.72], [-8.98, 0.48, 39.18], [-2.99, 2.33, 38.64], [-0.45, 2.35, 38.1], [-7.55, 2.35, 38.08], [-11.85, 2.34, 37.69], [-5.81, 0.47, 37.23], [-4.47, 2.34, 36.93], [-12.58, 0.48, 36.45], [-0.74, 0.48, 36.28], [-8.79, 2.42, 35.74], [-11.04, 2.39, 35.46], [-4.89, 0.43, 35.07], [-3.58, 2.29, 34.69], [-11.71, 0.52, 34.22], [-1.82, 0.41, 33.8], [-8.97, 0.54, 33.94], [-6.42, 0.38, 33.38], [-0.36, 2.26, 32.73], [-11.91, 2.41, 32.15], [-5.04, 2.25, 32.19], [-9.13, 2.45, 31.88], [-3.31, 0.39, 31.39], [-1.97, 2.22, 31.1], [-9.8, 0.53, 31.0], [-11.86, 0.54, 30.16]], "largest_force_eV_per_A": 0.055}, "notes_on_the_results": {"warnings": ["In the slab of YCuS₂, the elements' potentials have shifted from the bulk's by amounts that differ by 0.56 eV, and their mean places its edges.", "The joined cell has rearranged, moving an atom of Se in CdSe by 1.5 Å, and another search could end elsewhere."]}, "run_times": ["structure search with the learned potential PET-MAD and D3 (216 atoms): 361 s on 16 vCPUs (AMD EPYC).", "r²SCAN+rVV10 potentials and edges of a bulk crystal in our DFT code, 2 runs (4 to 16 atoms): 5 to 6 s each on 16 vCPUs (AMD EPYC).", "HSE06 band edges of a bulk crystal in our DFT code, 2 runs (4 to 16 atoms): 10 to 26 s each on 16 vCPUs (AMD EPYC, Intel Xeon).", "r²SCAN+rVV10 relaxation of a slab in our DFT code, 3 runs (88 to 216 atoms): 84 to 719 s each on 16 vCPUs (AMD EPYC, Intel Xeon).", "r²SCAN+rVV10 single point of a slab in our DFT code (216 atoms): 556 s on 60 vCPUs (Intel Xeon).", "r²SCAN+rVV10 single point of a slab in our DFT code, 2 runs (88 to 128 atoms): 78 to 236 s each on 16 vCPUs (AMD EPYC)."]}